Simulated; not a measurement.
{"series": "Competing phases: perovskite AZrO₃ with 2 Sn for Zr in 8 formula units, with its cations in a quasi-random order, stress-free", "what_changes": "A", "about": "These values are gathered from the members' own records, and the series may have further members that aren't given here. A pair of members is compared in the methods that have both. The methods disagree on it if two put it in opposite orders, each by more than any stated margin, and it's otherwise too close to tell if one is within that margin. Signs are counted likewise. A percentage is null where the mean size is within the margin. Agreement between methods doesn't show that they're right.", "quantities": [{"quantity": "its energy over the compounds into which it could split, in meV per formula unit", "methods_and_checks": ["DFT in VASP at 0 K, in small ordered cells, from structures that the learned potential PET-MAD proposed. Each functional has its own relaxations, but for HSE06, which is on the r²SCAN+rVV10 structures. For such cells it has no check against measurements. A doped cell is one arrangement in one shape of cell, either of which can decide the sign of a change."], "members": [{"member": "Ba", "note": "As the cell repeats, its added Sn atoms form endless rows of sites under 4 Å apart.", "r²SCAN+rVV10": -41.8, "PBEsol": -48.8, "LDA": -49.3, "HSE06": -38.8}, {"member": "Sr", "note": "As the cell repeats, its added Sn atoms form endless rows of sites under 4 Å apart.", "r²SCAN+rVV10": -24.9, "PBEsol": -29.4, "LDA": -29.8, "HSE06": -24.0}], "agreement": {"margin": 1.5, "all methods": {"on_each_member's_sign": {"agree": 2, "disagree": 0}, "on_each_pair's_order": {"agree": 1, "disagree": 0}}, "PBEsol against r²SCAN+rVV10": {"on_each_member's_sign": {"agree": 2, "disagree": 0}, "on_each_pair's_order": {"agree": 1, "disagree": 0}, "mean_difference": -5.75, "mean_absolute_difference_as_percent_of_the_mean_size": 17.2, "mean_absolute_difference_in_changes_between_members_as_percent_of_their_mean_size": 14.8}, "LDA against r²SCAN+rVV10": {"on_each_member's_sign": {"agree": 2, "disagree": 0}, "on_each_pair's_order": {"agree": 1, "disagree": 0}, "mean_difference": -6.2, "mean_absolute_difference_as_percent_of_the_mean_size": 18.6, "mean_absolute_difference_in_changes_between_members_as_percent_of_their_mean_size": 15.4}, "HSE06 against r²SCAN+rVV10": {"on_each_member's_sign": {"agree": 2, "disagree": 0}, "on_each_pair's_order": {"agree": 1, "disagree": 0}, "mean_difference": 1.95, "mean_absolute_difference_as_percent_of_the_mean_size": 5.8, "mean_absolute_difference_in_changes_between_members_as_percent_of_their_mean_size": 12.4}}}]}